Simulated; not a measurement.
{"series": "Wet etching by HF₂⁻, with 3 further water molecules: MF₃–NH₂", "what_changes": "the element M", "about": "These values are gathered from the members' own records, and the series may have further members that aren't given here. A pair of members is compared in the methods that have both. The methods disagree on it if two put it in opposite orders, each by more than any stated margin, and it's otherwise too close to tell if one is within that margin. Signs are counted likewise. A percentage is null where the mean size is within the margin. Agreement between methods doesn't show that they're right.", "quantities": [{"quantity": "the free-energy barrier at 25 °C, in kJ/mol, as the largest rise from the separate reactants, their complex or an intermediate", "methods_and_checks": ["Each cluster is a free molecule, whose name gives the bond that breaks after a dash, or as atoms 1 and 2 of its SMILES, and one step's rate isn't a film's etch rate. The functionals' values are def2-TZVPD single points by PySCF 2.15.1, in SMD water unless another continuum is named, on B3LYP-D4's structures, which a learned potential proposed, and with B3LYP-D4's vibrations. Any CCSD(T) is Psi4 1.11's DLPNO, with MP2's correction to the basis limit and ωB97M-V's solvation. The separate reactants are the cluster alone, and the etchant with its waters, each at 1 mol/L but for water, which is pure. Every method's barrier is along the path whose top is the lowest found by ωB97M-V, though it may start from a minimum beside that path, and every method's highest free energy is on that same path, which needn't be the lowest by the other methods. These calculations missed their check against measurements. ωB97M-V's barriers are 13 kJ/mol (17%) off on average for molecules in water, and order 49 of 53 clearly different pairs rightly, but its differences are about as far off as the measured ones are large. Against films' etch rates it's 27 kJ/mol (30%) off for Si, Ge and their compounds, and 44 (54%) too low for metals' oxides. It orders only 24 of 35 clear pairs of films rightly, and wrongly makes nitride faster than silica in dilute HF, and Ge slower than Si in H₂O₂.", {"for": ["ZrF₃–NH₂", "HfF₃–NH₂"], "about": "A metal starts with at most four neighbours here, fewer than it has in many solids, and so may react far more easily than its film. Its levels include its uptake of water, which is taken to be fast, so they aren't like for like with a nonmetal's. It can take up only the case's own few waters, which it shares with any second metal, so it may still have too few."}], "members": [{"member": "SiF₃–NH₂", "note": "Associative. Its record lists a doubt.", "ωB97M-V": 47.3, "PBE0-D3(BJ)": 47.8, "r²SCAN-D4": 49.5, "LC-ωPBE-D3(BJ)": 54.0, "CCSD(T)": 45.9, "ωB97M-V in C-PCM": 39.8}, {"member": "GeF₃–NH₂", "note": "Associative. Its record lists a doubt.", "ωB97M-V": 68.8, "PBE0-D3(BJ)": 68.5, "r²SCAN-D4": 69.9, "LC-ωPBE-D3(BJ)": 72.1, "ωB97M-V in C-PCM": 62.4}, {"member": "ZrF₃–NH₂", "note": "Binding first.", "ωB97M-V": 42.8, "PBE0-D3(BJ)": 46.9, "r²SCAN-D4": 40.4, "LC-ωPBE-D3(BJ)": 47.2, "CCSD(T)": 48.6, "ωB97M-V in C-PCM": 37.3}, {"member": "HfF₃–NH₂", "note": "Binding first.", "ωB97M-V": 45.1, "PBE0-D3(BJ)": 50.7, "r²SCAN-D4": 44.6, "LC-ωPBE-D3(BJ)": 50.4, "CCSD(T)": 52.8, "ωB97M-V in C-PCM": 39.1}], "agreement": {"margin": 4.0, "all methods": {"on_each_member's_sign": {"agree": 4, "disagree": 0}, "on_each_pair's_order": {"agree": 3, "disagree": 1, "too_close_to_tell": 2}}, "PBE0-D3(BJ) against ωB97M-V": {"on_each_member's_sign": {"agree": 4, "disagree": 0}, "on_each_pair's_order": {"agree": 3, "disagree": 0, "too_close_to_tell": 3}, "mean_difference": 2.48, "mean_absolute_difference_as_percent_of_the_mean_size": 5.1, "mean_absolute_difference_in_changes_between_members_as_percent_of_their_mean_size": 26.6}, "r²SCAN-D4 against ωB97M-V": {"on_each_member's_sign": {"agree": 4, "disagree": 0}, "on_each_pair's_order": {"agree": 4, "disagree": 0, "too_close_to_tell": 2}, "mean_difference": 0.1, "mean_absolute_difference_as_percent_of_the_mean_size": 3.0, "mean_absolute_difference_in_changes_between_members_as_percent_of_their_mean_size": 19.2}, "LC-ωPBE-D3(BJ) against ωB97M-V": {"on_each_member's_sign": {"agree": 4, "disagree": 0}, "on_each_pair's_order": {"agree": 4, "disagree": 0, "too_close_to_tell": 2}, "mean_difference": 4.93, "mean_absolute_difference_as_percent_of_the_mean_size": 9.7, "mean_absolute_difference_in_changes_between_members_as_percent_of_their_mean_size": 13.8}, "ωB97M-V in C-PCM against ωB97M-V": {"on_each_member's_sign": {"agree": 4, "disagree": 0}, "on_each_pair's_order": {"agree": 3, "disagree": 0, "too_close_to_tell": 3}, "mean_difference": -6.35, "mean_absolute_difference_as_percent_of_the_mean_size": 12.5, "mean_absolute_difference_in_changes_between_members_as_percent_of_their_mean_size": 8.0}, "CCSD(T) against ωB97M-V": {"on_each_member's_sign": {"agree": 3, "disagree": 0}, "on_each_pair's_order": {"agree": 0, "disagree": 0, "too_close_to_tell": 3}, "mean_difference": 4.03, "mean_absolute_difference_as_percent_of_the_mean_size": 11.0, "mean_absolute_difference_in_changes_between_members_as_percent_of_their_mean_size": null}}}, {"quantity": "the path's highest free energy above the separate reactants at 25 °C, in kJ/mol", "methods_and_checks": ["Each cluster is a free molecule, whose name gives the bond that breaks after a dash, or as atoms 1 and 2 of its SMILES, and one step's rate isn't a film's etch rate. The functionals' values are def2-TZVPD single points by PySCF 2.15.1, in SMD water unless another continuum is named, on B3LYP-D4's structures, which a learned potential proposed, and with B3LYP-D4's vibrations. Any CCSD(T) is Psi4 1.11's DLPNO, with MP2's correction to the basis limit and ωB97M-V's solvation. The separate reactants are the cluster alone, and the etchant with its waters, each at 1 mol/L but for water, which is pure. Every method's barrier is along the path whose top is the lowest found by ωB97M-V, though it may start from a minimum beside that path, and every method's highest free energy is on that same path, which needn't be the lowest by the other methods. These calculations missed their check against measurements. ωB97M-V's barriers are 13 kJ/mol (17%) off on average for molecules in water, and order 49 of 53 clearly different pairs rightly, but its differences are about as far off as the measured ones are large. Against films' etch rates it's 27 kJ/mol (30%) off for Si, Ge and their compounds, and 44 (54%) too low for metals' oxides. It orders only 24 of 35 clear pairs of films rightly, and wrongly makes nitride faster than silica in dilute HF, and Ge slower than Si in H₂O₂.", {"for": ["ZrF₃–NH₂", "HfF₃–NH₂"], "about": "A metal starts with at most four neighbours here, fewer than it has in many solids, and so may react far more easily than its film. Its levels include its uptake of water, which is taken to be fast, so they aren't like for like with a nonmetal's. It can take up only the case's own few waters, which it shares with any second metal, so it may still have too few."}], "members": [{"member": "SiF₃–NH₂", "ωB97M-V": 40.4, "PBE0-D3(BJ)": 38.2, "r²SCAN-D4": 32.5, "LC-ωPBE-D3(BJ)": 44.9, "CCSD(T)": 45.9, "ωB97M-V in C-PCM": 39.8}, {"member": "GeF₃–NH₂", "ωB97M-V": 40.1, "PBE0-D3(BJ)": 36.9, "r²SCAN-D4": 32.6, "LC-ωPBE-D3(BJ)": 44.8, "ωB97M-V in C-PCM": 40.1}, {"member": "ZrF₃–NH₂", "ωB97M-V": -108.7, "PBE0-D3(BJ)": -90.7, "r²SCAN-D4": -115.3, "LC-ωPBE-D3(BJ)": -99.8, "CCSD(T)": -104.2, "ωB97M-V in C-PCM": -145.1}, {"member": "HfF₃–NH₂", "ωB97M-V": -119.0, "PBE0-D3(BJ)": -100.0, "r²SCAN-D4": -124.2, "LC-ωPBE-D3(BJ)": -110.1, "CCSD(T)": -110.3, "ωB97M-V in C-PCM": -157.8}], "agreement": {"margin": 4.0, "all methods": {"on_each_member's_sign": {"agree": 4, "disagree": 0}, "on_each_pair's_order": {"agree": 5, "disagree": 0, "too_close_to_tell": 1}}, "PBE0-D3(BJ) against ωB97M-V": {"on_each_member's_sign": {"agree": 4, "disagree": 0}, "on_each_pair's_order": {"agree": 5, "disagree": 0, "too_close_to_tell": 1}, "mean_difference": 7.9, "mean_absolute_difference_as_percent_of_the_mean_size": 13.8, "mean_absolute_difference_in_changes_between_members_as_percent_of_their_mean_size": 13.8}, "r²SCAN-D4 against ωB97M-V": {"on_each_member's_sign": {"agree": 4, "disagree": 0}, "on_each_pair's_order": {"agree": 5, "disagree": 0, "too_close_to_tell": 1}, "mean_difference": -6.8, "mean_absolute_difference_as_percent_of_the_mean_size": 8.8, "mean_absolute_difference_in_changes_between_members_as_percent_of_their_mean_size": 1.4}, "LC-ωPBE-D3(BJ) against ωB97M-V": {"on_each_member's_sign": {"agree": 4, "disagree": 0}, "on_each_pair's_order": {"agree": 5, "disagree": 0, "too_close_to_tell": 1}, "mean_difference": 6.75, "mean_absolute_difference_as_percent_of_the_mean_size": 8.8, "mean_absolute_difference_in_changes_between_members_as_percent_of_their_mean_size": 2.8}, "ωB97M-V in C-PCM against ωB97M-V": {"on_each_member's_sign": {"agree": 4, "disagree": 0}, "on_each_pair's_order": {"agree": 5, "disagree": 0, "too_close_to_tell": 1}, "mean_difference": -19.0, "mean_absolute_difference_as_percent_of_the_mean_size": 24.6, "mean_absolute_difference_in_changes_between_members_as_percent_of_their_mean_size": 24.3}, "CCSD(T) against ωB97M-V": {"on_each_member's_sign": {"agree": 3, "disagree": 0}, "on_each_pair's_order": {"agree": 3, "disagree": 0}, "mean_difference": 6.23, "mean_absolute_difference_as_percent_of_the_mean_size": 7.0, "mean_absolute_difference_in_changes_between_members_as_percent_of_their_mean_size": 2.6}}}]}